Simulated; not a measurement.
{"material": "F-43m ZnTe(110) on Fm-3m BaS(100)", "family": "junctions of semiconductors and insulators", "design": {"substrate": "BaS", "film": "ZnTe", "fit": 1}, "method": "One abrupt interface between two stoichiometric slabs in vacuum, at 0 K, with the film strained to the substrate. Indices are on the axes of each space group's standard setting. Each crystal was relaxed beforehand in r²SCAN+rVV10 in VASP. The learned potential PET-MAD ranked its faces and endings, and with D3 chose the arrangement, and but for magnetic metals and some other magnets set the film's thinning and inner displacements and each slab's far face, which DFT holds as they are. r²SCAN+rVV10 in our DFT code (PAW, 480 eV, dipole correction) relaxed up to 6 Å on each side of the interface, and the same atoms of each slab alone, for up to three pairs of endings. The values are those of the pair with the highest work of separation less the cost of its two cuts, which is the potential's less what the bare slabs gain in DFT. Band edges are those of the unstrained bulk crystals in HSE06, plus any spin–orbit shift from r²SCAN in VASP, lined up by the atoms' potentials in each slab's middle, and followed to the interface along any field there.", "check_against_measurements": {"summary": "The valence offsets were compared with published measurements on 103 pairs, whatever face was measured, and the conduction offsets on 40, many of them derived from measured gaps. They were 0.91 and 0.93 eV off (root mean square). Half of the valence offsets were within 0.38 eV, but 19 missed by over 1 eV, and the worst by 3.9 eV. Sorted afterwards, those with a face that is said to be made neutral by a partly filled plane, or with a warning of a field, did no better than predicting no change, and those with a gap of over 6 eV were about 1.2 eV off. The work and the dipole are unchecked. About a fifth of the library was added after this comparison: most of its magnets, ordered alloys and semimetals, every crystal of over 24 atoms, and those with Pr, Nd or a noble gas.", "properties": {"valence offset": {"bar": "missed, with a mean error in a change of 0.92 eV, against a bar of 0.35 and 1.76 for predicting no change", "least_change_taken_as_resolved": "0.95 eV"}, "conduction offset": {"bar": "missed, with a mean error in a change of 0.70 eV, against a bar of 0.35 and 1.42 for predicting no change", "least_change_taken_as_resolved": "0.95 eV"}}}, "known_limit": "Our DFT code often warns that a k-mesh, which is shifted off Γ, lacks the crystal's symmetry. For 107 bulk crystals with that warning, the HSE06 gaps were within 0.1 eV of VASP's. Its effect on the slabs is untested.", "warnings": ["Nothing tests how far the two crystals would react in time, or whether this interface could be grown. Other faces, endings or oxygen contents can give very different values."], "substrate": {"formula": "BaS", "space_group": "Fm-3m", "lattice_lengths_A": [6.388, 6.388, 6.388], "face": "(100)", "cells_in_the_ending": 1, "outer_planes_before_relaxing": "BaS, BaS at 3.2 Å", "on_the_relaxed_bare_face": "each element's outermost atom lies at a depth of 0.0 Å for Ba and 0.0 Å for S", "hse06_gap_eV": 3.07, "r2scan_rvv10_gap_without_spin_orbit_coupling_eV": 2.5, "spin_orbit_coupling_included": true, "bare_ionisation_energy_eV": 4.92, "bare_electron_affinity_eV": 1.86}, "film": {"formula": "ZnTe", "space_group": "F-43m", "lattice_lengths_A": [6.085, 6.085, 6.085], "face": "(110)", "cells_in_the_ending": 1, "outer_planes_before_relaxing": "ZnTe, ZnTe at 2.2 Å", "on_the_relaxed_bare_face": "each element's outermost atom lies at a depth of 0.0 Å for Te and 0.7 Å for Zn", "note": "The lattice lengths are the unstrained crystal's, and the bare levels the strained film's.", "hse06_gap_eV": 2.03, "r2scan_rvv10_gap_without_spin_orbit_coupling_eV": 1.83, "spin_orbit_coupling_included": true, "bare_ionisation_energy_eV": 5.39, "bare_electron_affinity_eV": 3.35}, "fit": "3 cells of ZnTe(110) on 4 of BaS(100), with [001] along [001], in 81.6 Å² and 102 atoms; the film is strained by +5.0% and −1.0% in the plane and −1.7% along its normal", "values": {"valence_offset_eV": 0.88, "conduction_offset_eV": -0.15, "work_of_separation_J_per_m2": 0.32, "shortest_distance_across_A": 2.35, "interface_dipole_eV": 1.34, "alignment": "straddling (type I), with the lower conduction edge in ZnTe and the higher valence edge in ZnTe"}, "standard_errors": {}, "definitions": {"valence_offset_eV": "The film's valence edge less the substrate's.", "conduction_offset_eV": "The film's conduction edge less the substrate's.", "work_of_separation_J_per_m2": "The energy to part the interface into two relaxed slabs, with the film still strained.", "shortest_distance_across_A": "The shortest distance between an atom of the substrate and one of the film.", "interface_dipole_eV": "How far joining raises the film's levels against the substrate's, from where a common vacuum level puts them."}, "search": ["the learned potential PET-MAD, with D3's dispersion, relaxed 32 placings, and has a work of separation of 0.36 J/m² for this one", "BaS ends, before relaxing and in one cell of its face, in BaS, BaS at 3.2 Å", "ZnTe ends, before relaxing and in one cell of its face, in ZnTe, ZnTe at 2.2 Å"], "other_endings": [], "bonding": "shortest distance across 2.35 Å (Zn–S, the film's atom first); contacts within 1.17 times their covalent radii and 0.7 Å of both atoms' shortest: Zn–S 1.2 per nm² at 2.35 Å, Te–Ba 6.1 per nm² at 3.60–3.94 Å", "structure": {"cell_A": [[4.517, 4.517, 0.0], [-9.034, 9.034, 0.0], [0.0, 0.0, 50.4]], "symbols": "Ba S Ba S Ba S Ba S Ba S Ba S Ba S Ba S Ba S Ba S Ba S Ba S Ba S Ba S Ba S Ba S Ba S Ba S Ba S Ba S Ba S Ba S Ba S Ba S Zn Te Zn Te Zn Te Zn Te Zn Te Zn Te Zn Te Zn Te Zn Te Zn Te Zn Te Zn Te Zn Te Zn Te Zn Te Zn Te Zn Te Zn Te Zn Te Zn Te Zn Te Zn Te Zn Te Zn Te Zn Te Zn Te Zn Te", "substrate_atoms": 48, "positions_from_the_learned_potential_A": [[-2.26, 6.78, 7.14], [-4.51, 4.52, 7.15], [-4.51, 4.52, 10.28], [-2.26, 6.78, 10.27], [-2.26, 6.78, 13.49], [-4.52, 4.52, 13.49], [-4.52, 4.52, 16.69], [-2.26, 6.78, 16.69], [-2.28, 6.77, 19.88], [-0.05, 9.05, 19.9], [0.03, 8.94, 23.09], [-2.32, 6.71, 22.9], [-6.77, 6.78, 7.14], [-4.51, 9.04, 7.15], [-4.51, 9.04, 10.28], [-6.77, 6.78, 10.27], [-2.26, 11.29, 13.49], [-4.52, 9.03, 13.49], [-4.52, 9.03, 16.69], [-2.26, 11.29, 16.69], [-6.75, 6.8, 19.94], [-4.49, 9.06, 19.98], [-4.45, 9.11, 23.31], [-6.65, 6.93, 23.53], [-6.77, 11.29, 7.14], [-9.03, 9.04, 7.15], [0.0, 0.0, 10.28], [2.26, 2.26, 10.27], [2.26, 2.26, 13.49], [0.0, 0.0, 13.49], [0.0, 0.0, 16.69], [2.26, 2.26, 16.69], [-6.78, 11.28, 19.88], [-4.51, 13.51, 19.89], [4.42, 4.55, 23.08], [2.19, 2.21, 22.89], [-2.26, 2.26, 7.14], [0.0, 4.52, 7.15], [0.0, 4.52, 10.28], [-2.26, 2.26, 10.27], [2.26, 6.78, 13.49], [0.0, 4.52, 13.49], [0.0, 4.52, 16.69], [2.26, 6.78, 16.69], [2.25, 6.77, 19.87], [-0.0, 4.52, 19.83], [-0.01, 4.5, 23.01], [-2.24, 2.28, 22.93], [3.33, 4.95, 42.53], [0.94, 5.56, 43.26], [-0.1, 4.53, 41.07], [0.28, 1.9, 40.98], [3.65, 5.26, 38.87], [1.02, 5.64, 38.9], [-0.1, 4.52, 36.78], [0.28, 1.89, 36.78], [3.66, 5.27, 34.67], [1.03, 5.65, 34.67], [-0.1, 4.52, 32.55], [0.28, 1.89, 32.55], [3.67, 5.23, 30.49], [1.04, 5.66, 30.47], [-0.14, 4.47, 28.42], [0.34, 1.88, 28.4], [3.36, 4.95, 26.91], [0.94, 5.56, 26.29], [0.32, 7.96, 42.53], [-2.08, 8.57, 43.26], [-3.11, 7.54, 41.07], [-2.73, 4.91, 40.98], [0.64, 8.28, 38.87], [-1.99, 8.65, 38.9], [-3.11, 7.53, 36.78], [-2.73, 4.9, 36.78], [0.65, 8.28, 34.67], [-1.98, 8.66, 34.67], [-3.11, 7.53, 32.55], [-2.73, 4.9, 32.55], [0.62, 8.28, 30.49], [-2.0, 8.68, 30.44], [-3.17, 7.6, 28.32], [-2.73, 4.95, 28.4], [0.33, 7.97, 26.93], [-2.02, 8.64, 26.19], [-2.69, 10.97, 42.53], [-5.09, 11.58, 43.26], [-6.12, 10.55, 41.07], [-5.74, 7.92, 40.98], [-2.37, 11.29, 38.87], [-5.0, 11.66, 38.9], [-6.13, 10.54, 36.78], [-5.74, 7.91, 36.78], [-2.36, 11.29, 34.67], [-4.99, 11.67, 34.67], [-6.13, 10.54, 32.55], [-5.74, 7.91, 32.55], [-2.32, 11.33, 30.37], [-4.97, 11.65, 30.44], [-6.04, 10.49, 28.31], [-5.78, 7.88, 28.12], [-2.38, 11.26, 25.88], [-5.0, 11.63, 26.17]], "relaxed_positions_A": [[-2.26, 6.78, 7.14], [-4.51, 4.52, 7.15], [-4.51, 4.52, 10.28], [-2.26, 6.78, 10.27], [-2.26, 6.78, 13.49], [-4.52, 4.52, 13.49], [-4.52, 4.52, 16.69], [-2.26, 6.78, 16.69], [-2.27, 6.77, 19.87], [-0.05, 9.06, 19.91], [0.04, 8.95, 23.07], [-2.31, 6.71, 22.9], [-6.77, 6.78, 7.14], [-4.51, 9.04, 7.15], [-4.51, 9.04, 10.28], [-6.77, 6.78, 10.27], [-2.26, 11.29, 13.49], [-4.52, 9.03, 13.49], [-4.52, 9.03, 16.69], [-2.26, 11.29, 16.69], [-6.76, 6.8, 19.89], [-4.49, 9.06, 20.0], [-4.46, 9.1, 23.23], [-6.66, 6.92, 23.58], [-6.77, 11.29, 7.14], [-9.03, 9.04, 7.15], [0.0, 0.0, 10.28], [2.26, 2.26, 10.27], [2.26, 2.26, 13.49], [0.0, 0.0, 13.49], [0.0, 0.0, 16.69], [2.26, 2.26, 16.69], [-6.78, 11.28, 19.86], [-4.5, 13.51, 19.91], [4.43, 4.56, 23.05], [2.19, 2.21, 22.89], [-2.26, 2.26, 7.14], [0.0, 4.52, 7.15], [0.0, 4.52, 10.28], [-2.26, 2.26, 10.27], [2.26, 6.78, 13.49], [0.0, 4.52, 13.49], [0.0, 4.52, 16.69], [2.26, 6.78, 16.69], [2.25, 6.78, 19.85], [0.0, 4.52, 19.84], [-0.02, 4.5, 22.98], [-2.24, 2.28, 22.95], [3.33, 4.94, 42.56], [0.93, 5.55, 43.28], [-0.1, 4.52, 41.09], [0.28, 1.89, 41.01], [3.65, 5.26, 38.89], [1.02, 5.64, 38.93], [-0.1, 4.51, 36.81], [0.28, 1.88, 36.81], [3.66, 5.26, 34.69], [1.03, 5.65, 34.69], [-0.1, 4.51, 32.58], [0.28, 1.88, 32.58], [3.67, 5.23, 30.49], [1.04, 5.65, 30.5], [-0.13, 4.48, 28.41], [0.34, 1.89, 28.41], [3.36, 4.95, 26.92], [0.95, 5.56, 26.29], [0.32, 7.95, 42.56], [-2.08, 8.57, 43.28], [-3.11, 7.53, 41.09], [-2.73, 4.9, 41.01], [0.64, 8.27, 38.89], [-1.99, 8.65, 38.93], [-3.12, 7.52, 36.81], [-2.73, 4.89, 36.81], [0.65, 8.28, 34.69], [-1.98, 8.66, 34.69], [-3.12, 7.52, 32.58], [-2.73, 4.89, 32.58], [0.62, 8.28, 30.5], [-2.0, 8.68, 30.47], [-3.17, 7.61, 28.34], [-2.73, 4.95, 28.42], [0.33, 7.97, 26.94], [-2.03, 8.62, 26.21], [-2.69, 10.96, 42.56], [-5.09, 11.58, 43.28], [-6.12, 10.54, 41.09], [-5.74, 7.91, 41.01], [-2.37, 11.28, 38.89], [-5.0, 11.66, 38.93], [-6.13, 10.53, 36.81], [-5.74, 7.9, 36.81], [-2.36, 11.29, 34.69], [-4.99, 11.67, 34.69], [-6.13, 10.53, 32.58], [-5.74, 7.9, 32.58], [-2.32, 11.33, 30.38], [-4.97, 11.65, 30.47], [-6.03, 10.48, 28.33], [-5.78, 7.87, 28.16], [-2.4, 11.23, 25.9], [-5.01, 11.62, 26.21]], "largest_force_eV_per_A": 0.071}, "run_times": ["structure search with the learned potential PET-MAD and D3 (102 atoms): 105 s on 16 vCPUs (Intel Xeon).", "r²SCAN+rVV10 potentials and edges of a bulk crystal in our DFT code, 2 runs (2 atoms): 4 to 5 s each on 16 vCPUs (AMD EPYC).", "HSE06 band edges of a bulk crystal in our DFT code, 2 runs (2 atoms): 8 to 26 s each on 16 vCPUs (AMD EPYC, Intel Xeon).", "r²SCAN+rVV10 relaxation of a slab in our DFT code, 3 runs (48 to 102 atoms): 37 to 433 s each on 16 vCPUs (Intel Xeon).", "r²SCAN+rVV10 single point of a slab in our DFT code, 3 runs (48 to 102 atoms): 33 to 125 s each on 16 vCPUs (Intel Xeon)."]}